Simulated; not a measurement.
{"material": "P6₃/mmc MoTe₂(0001) on Pnma SnS(100)", "family": "junctions of semiconductors and insulators", "design": {"substrate": "SnS", "film": "MoTe2", "fit": 1}, "method": "One abrupt interface between two stoichiometric slabs in vacuum, at 0 K, with the film strained to the substrate. Indices are on the axes of each space group's standard setting. Each crystal was relaxed beforehand in r²SCAN+rVV10 in VASP. The learned potential PET-MAD ranked its faces and endings, and with D3 chose the arrangement, and but for magnetic metals and some other magnets set the film's thinning and inner displacements and each slab's far face, which DFT holds as they are. r²SCAN+rVV10 in our DFT code (PAW, 480 eV, dipole correction) relaxed up to 6 Å on each side of the interface, and the same atoms of each slab alone, for up to three pairs of endings. The values are those of the pair with the highest work of separation less the cost of its two cuts, which is the potential's less what the bare slabs gain in DFT. Band edges are those of the unstrained bulk crystals in HSE06, plus any spin–orbit shift, lined up by the atoms' potentials in each slab's middle, and followed to the interface along any field there. The spin–orbit shifts of SnS and MoTe₂ are from r²SCAN in VASP.", "check_against_measurements": {"summary": "The valence offsets were compared with published measurements on 103 pairs, whatever face was measured, and the conduction offsets on 40, many of them derived from measured gaps. They were 0.91 and 0.93 eV off (root mean square). Half of the valence offsets were within 0.38 eV, but 19 missed by over 1 eV, and the worst by 3.9 eV. Sorted afterwards, those with a face that is said to be made neutral by a partly filled plane, or with a warning of a field, did no better than predicting no change, and those with a gap of over 6 eV were about 1.2 eV off. The work and the dipole are unchecked. About a fifth of the library was added after this comparison: most of its magnets, ordered alloys and semimetals, every crystal of over 24 atoms, and those with Pr, Nd or a noble gas.", "properties": {"valence offset": {"bar": "missed, with a mean error in a change of 0.92 eV, against a bar of 0.35 and 1.76 for predicting no change", "least_change_taken_as_resolved": "0.95 eV"}, "conduction offset": {"bar": "missed, with a mean error in a change of 0.70 eV, against a bar of 0.35 and 1.42 for predicting no change", "least_change_taken_as_resolved": "0.95 eV"}}}, "warnings": ["Nothing tests how far the two crystals would react in time, or whether this interface could be grown. Other faces, endings or oxygen contents can give very different values."], "caution": "Some of these results are doubtful; see the notes after them.", "substrate": {"formula": "SnS", "space_group": "Pnma", "lattice_lengths_A": [11.164, 3.962, 4.426], "face": "(100)", "cells_in_the_ending": 1, "outer_planes_before_relaxing": "Sn, S at 0.3 Å, S at 2.6 Å, Sn at 2.9 Å", "on_the_relaxed_bare_face": "each element's outermost atom lies at a depth of 0.0 Å for Sn and 0.4 Å for S", "hse06_gap_eV": 1.13, "r2scan_rvv10_gap_without_spin_orbit_coupling_eV": 1.05, "spin_orbit_coupling_included": true, "bare_ionisation_energy_eV": 4.71, "bare_electron_affinity_eV": 3.58}, "film": {"formula": "MoTe2", "space_group": "P6_3/mmc", "lattice_lengths_A": [3.546, 3.546, 14.239], "face": "(0001)", "cells_in_the_ending": 1, "outer_planes_before_relaxing": "Te, Mo at 1.8 Å", "on_the_relaxed_bare_face": "each element's outermost atom lies at a depth of 0.0 Å for Te and 1.8 Å for Mo", "note": "The lattice lengths are the unstrained crystal's, and the bare levels the strained film's.", "hse06_gap_eV": 1.19, "r2scan_rvv10_gap_without_spin_orbit_coupling_eV": 0.9, "spin_orbit_coupling_included": true, "bare_ionisation_energy_eV": 5.12, "bare_electron_affinity_eV": 3.93}, "fit": "8 cells of MoTe₂(0001) on 5 of SnS(100), with [1-540] along [02-1], in 87.7 Å² and 176 atoms; the film is strained by +4.8% and −3.9% in the plane and −0.1% along its normal", "values": {"valence_offset_eV": -0.39, "conduction_offset_eV": -0.33, "work_of_separation_J_per_m2": 0.38, "shortest_distance_across_A": 3.6, "interface_dipole_eV": 0.03, "alignment": "staggered (type II), with the lower conduction edge in MoTe₂ and the higher valence edge in SnS"}, "standard_errors": {}, "definitions": {"valence_offset_eV": "The film's valence edge less the substrate's.", "conduction_offset_eV": "The film's conduction edge less the substrate's.", "work_of_separation_J_per_m2": "The energy to part the interface into two relaxed slabs, with the film still strained.", "shortest_distance_across_A": "The shortest distance between an atom of the substrate and one of the film.", "interface_dipole_eV": "How far joining raises the film's levels against the substrate's, from where a common vacuum level puts them."}, "search": ["the learned potential PET-MAD, with D3's dispersion, relaxed 32 placings, and has a work of separation of 0.36 J/m² for this one", "SnS ends, before relaxing and in one cell of its face, in Sn, S at 0.3 Å, S at 2.6 Å, Sn at 2.9 Å", "MoTe₂ ends, before relaxing and in one cell of its face, in Te, Mo at 1.8 Å"], "other_endings": [], "bonding": "shortest distance across 3.60 Å (Te–Sn, the film's atom first); contacts within 1.17 times their covalent radii and 0.7 Å of both atoms' shortest: none", "structure": {"cell_A": [[-7.924, 4.426, 0.0], [-3.962, -8.852, 0.0], [0.0, 0.0, 61.44]], "symbols": "Sn S S Sn Sn S S Sn Sn S S Sn Sn S S Sn Sn S S Sn Sn S S Sn Sn S S Sn Sn S S Sn Sn S S Sn Sn S S Sn Sn S S Sn Sn S S Sn Sn S S Sn Sn S S Sn Sn S S Sn Sn S S Sn Sn S S Sn Sn S S Sn Sn S S Sn Sn S S Sn Te Mo Te Te Mo Te Te Mo Te Te Mo Te Te Mo Te Te Mo Te Te Mo Te Te Mo Te Te Mo Te Te Mo Te Te Mo Te Te Mo Te Te Mo Te Te Mo Te Te Mo Te Te Mo Te Te Mo Te Te Mo Te Te Mo Te Te Mo Te Te Mo Te Te Mo Te Te Mo Te Te Mo Te Te Mo Te Te Mo Te Te Mo Te Te Mo Te Te Mo Te Te Mo Te Te Mo Te Te Mo Te", "substrate_atoms": 80, "positions_from_the_learned_potential_A": [[-4.96, -0.46, 6.77], [-6.94, -2.19, 7.13], [-4.96, 0.01, 9.33], [-6.94, -2.69, 9.68], [-4.95, -1.66, 12.38], [-6.93, -4.36, 12.73], [-4.95, -2.14, 14.97], [-6.93, -3.87, 15.32], [-4.95, -0.56, 17.96], [-6.93, -2.28, 18.31], [-4.95, -0.07, 20.55], [-6.93, -2.77, 20.9], [-4.95, -1.71, 23.58], [-6.94, -4.4, 23.91], [-4.97, -2.16, 26.15], [-6.95, -3.92, 26.48], [-8.92, -4.88, 6.77], [-6.94, 2.23, 7.13], [-8.92, -4.42, 9.33], [-6.94, 1.74, 9.68], [-8.91, -6.08, 12.38], [-6.93, 0.07, 12.73], [-4.95, 2.28, 14.97], [-6.93, 0.56, 15.32], [-8.91, -4.98, 17.96], [-6.93, 2.14, 18.31], [-8.91, -4.5, 20.55], [-6.93, 1.66, 20.9], [-4.95, 2.71, 23.6], [-6.94, 0.03, 23.9], [-4.95, 2.23, 26.16], [-6.94, 0.49, 26.48], [-1.0, -0.46, 6.77], [-2.98, -2.19, 7.13], [-1.0, 0.01, 9.33], [-2.98, -2.69, 9.68], [-0.99, -1.66, 12.38], [-2.97, -4.36, 12.73], [-0.99, -2.14, 14.97], [-2.97, -3.87, 15.32], [-0.99, -0.56, 17.96], [-2.97, -2.28, 18.31], [-0.99, -0.07, 20.55], [-2.97, -2.77, 20.9], [-0.99, -1.71, 23.58], [-2.98, -4.39, 23.91], [-0.99, -2.18, 26.15], [-2.99, -3.91, 26.49], [-4.96, -4.88, 6.77], [-6.94, -6.62, 7.13], [-4.96, -4.42, 9.33], [-6.94, -7.11, 9.68], [-4.95, -6.08, 12.38], [-2.97, 0.07, 12.73], [-4.95, -6.57, 14.97], [-2.97, 0.56, 15.32], [-4.95, -4.98, 17.96], [-6.93, -6.71, 18.31], [-4.95, -4.5, 20.55], [-2.97, 1.66, 20.9], [-4.95, -6.14, 23.6], [-2.97, 0.02, 23.89], [-4.95, -6.61, 26.16], [-2.96, 0.47, 26.47], [-8.92, -0.46, 6.77], [-2.98, -6.62, 7.13], [-8.92, 0.01, 9.33], [-10.91, -2.69, 9.68], [-8.91, -1.66, 12.38], [-10.9, -4.36, 12.73], [-8.91, -2.14, 14.97], [-10.9, -3.87, 15.32], [-8.91, -0.56, 17.96], [-10.9, -2.28, 18.31], [-8.91, -0.07, 20.55], [-10.9, -2.77, 20.9], [-8.92, -1.71, 23.6], [-10.89, -4.4, 23.9], [-8.92, -2.17, 26.16], [-10.89, -3.94, 26.47], [-3.89, -6.05, 54.67], [-4.42, -8.06, 52.88], [-3.89, -6.05, 51.09], [-4.43, -8.08, 47.59], [-3.9, -6.07, 45.8], [-4.43, -8.08, 44.01], [-3.91, -6.07, 40.49], [-4.43, -8.07, 38.69], [-3.91, -6.07, 36.9], [-4.44, -8.09, 33.39], [-3.9, -6.08, 31.61], [-4.44, -8.09, 29.82], [-2.41, 0.03, 54.67], [-2.93, -1.97, 52.88], [-2.41, 0.03, 51.09], [-2.94, -1.99, 47.59], [-2.42, 0.02, 45.8], [-2.94, -1.99, 44.01], [-2.42, 0.02, 40.49], [-2.95, -1.99, 38.69], [-2.43, 0.02, 36.9], [-2.95, -2.0, 33.39], [-2.43, -0.0, 31.61], [-2.95, -2.0, 29.81], [-4.88, -2.73, 54.67], [-5.41, -4.74, 52.88], [-4.88, -2.73, 51.09], [-5.42, -4.76, 47.59], [-4.89, -2.75, 45.8], [-5.42, -4.76, 44.01], [-4.9, -2.75, 40.49], [-5.42, -4.75, 38.69], [-4.9, -2.75, 36.9], [-5.42, -4.77, 33.4], [-4.9, -2.76, 31.61], [-5.41, -4.77, 29.82], [-7.36, -5.5, 54.67], [-3.92, 1.35, 52.88], [-7.36, -5.5, 51.09], [-3.93, 1.33, 47.59], [-7.37, -5.51, 45.8], [-3.93, 1.33, 44.01], [-7.38, -5.51, 40.49], [-3.94, 1.33, 38.69], [-7.38, -5.51, 36.9], [-3.94, 1.32, 33.39], [-7.37, -5.52, 31.61], [-3.95, 1.32, 29.83], [-5.87, 0.59, 54.67], [-6.4, -1.42, 52.88], [-5.88, 0.59, 51.09], [-6.41, -1.44, 47.59], [-5.88, 0.57, 45.8], [-6.41, -1.44, 44.01], [-5.89, 0.57, 40.49], [-6.42, -1.43, 38.69], [-5.89, 0.57, 36.9], [-6.41, -1.45, 33.4], [-5.9, 0.56, 31.61], [-6.42, -1.46, 29.81], [-8.35, -2.18, 54.67], [-8.88, -4.19, 52.88], [-8.35, -2.18, 51.09], [-8.89, -4.2, 47.59], [-8.36, -2.2, 45.8], [-8.89, -4.2, 44.01], [-8.37, -2.19, 40.49], [-8.89, -4.2, 38.69], [-8.37, -2.19, 36.9], [-8.89, -4.22, 33.4], [-8.36, -2.21, 31.61], [-8.89, -4.21, 29.82], [-10.83, -4.95, 54.67], [-7.39, 1.9, 52.88], [-10.83, -4.94, 51.09], [-7.4, 1.88, 47.59], [-10.84, -4.96, 45.8], [-7.4, 1.88, 44.01], [-10.84, -4.96, 40.49], [-7.41, 1.88, 38.69], [-10.84, -4.96, 36.9], [-7.41, 1.87, 33.39], [-10.84, -4.97, 31.61], [-7.41, 1.88, 29.82], [-9.34, 1.14, 54.67], [-9.87, -0.87, 52.88], [-9.34, 1.14, 51.09], [-9.88, -0.88, 47.59], [-9.35, 1.12, 45.8], [-9.88, -0.88, 44.01], [-9.36, 1.13, 40.49], [-9.88, -0.88, 38.69], [-9.36, 1.13, 36.9], [-9.88, -0.89, 33.4], [-9.36, 1.11, 31.6], [-9.88, -0.9, 29.82]], "relaxed_positions_A": [[-4.96, -0.46, 6.77], [-6.94, -2.19, 7.13], [-4.96, 0.01, 9.33], [-6.94, -2.69, 9.68], [-4.95, -1.66, 12.38], [-6.93, -4.36, 12.73], [-4.95, -2.14, 14.97], [-6.93, -3.87, 15.32], [-4.95, -0.56, 17.96], [-6.93, -2.28, 18.31], [-4.95, -0.07, 20.55], [-6.93, -2.77, 20.9], [-4.96, -1.69, 23.56], [-6.94, -4.39, 23.91], [-4.97, -2.15, 26.15], [-6.95, -3.9, 26.47], [-8.92, -4.88, 6.77], [-6.94, 2.23, 7.13], [-8.92, -4.42, 9.33], [-6.94, 1.74, 9.68], [-8.91, -6.08, 12.38], [-6.93, 0.07, 12.73], [-4.95, 2.28, 14.97], [-6.93, 0.56, 15.32], [-8.91, -4.98, 17.96], [-6.93, 2.14, 18.31], [-8.91, -4.5, 20.55], [-6.93, 1.66, 20.9], [-4.95, 2.72, 23.58], [-6.94, 0.04, 23.9], [-4.94, 2.24, 26.15], [-6.94, 0.5, 26.47], [-1.0, -0.46, 6.77], [-2.98, -2.19, 7.13], [-1.0, 0.01, 9.33], [-2.98, -2.69, 9.68], [-0.99, -1.66, 12.38], [-2.97, -4.36, 12.73], [-0.99, -2.14, 14.97], [-2.97, -3.87, 15.32], [-0.99, -0.56, 17.96], [-2.97, -2.28, 18.31], [-0.99, -0.07, 20.55], [-2.97, -2.77, 20.9], [-0.99, -1.7, 23.56], [-2.98, -4.38, 23.91], [-1.0, -2.17, 26.15], [-3.0, -3.9, 26.47], [-4.96, -4.88, 6.77], [-6.94, -6.62, 7.13], [-4.96, -4.42, 9.33], [-6.94, -7.11, 9.68], [-4.95, -6.08, 12.38], [-2.97, 0.07, 12.73], [-4.95, -6.57, 14.97], [-2.97, 0.56, 15.32], [-4.95, -4.98, 17.96], [-6.93, -6.71, 18.31], [-4.95, -4.5, 20.55], [-2.97, 1.66, 20.9], [-4.96, -6.12, 23.58], [-2.97, 0.03, 23.9], [-4.95, -6.6, 26.16], [-2.96, 0.48, 26.47], [-8.92, -0.46, 6.77], [-2.98, -6.62, 7.13], [-8.92, 0.01, 9.33], [-10.91, -2.69, 9.68], [-8.91, -1.66, 12.38], [-10.9, -4.36, 12.73], [-8.91, -2.14, 14.97], [-10.9, -3.87, 15.32], [-8.91, -0.56, 17.96], [-10.9, -2.28, 18.31], [-8.91, -0.07, 20.55], [-10.9, -2.77, 20.9], [-8.92, -1.69, 23.57], [-10.89, -4.4, 23.91], [-8.93, -2.16, 26.16], [-10.89, -3.93, 26.47], [-3.86, -6.07, 54.67], [-4.39, -8.08, 52.88], [-3.87, -6.07, 51.09], [-4.4, -8.1, 47.59], [-3.87, -6.09, 45.8], [-4.4, -8.1, 44.01], [-3.88, -6.09, 40.48], [-4.41, -8.1, 38.69], [-3.88, -6.09, 36.9], [-4.44, -8.09, 33.39], [-3.9, -6.08, 31.6], [-4.45, -8.09, 29.83], [-2.38, 0.01, 54.67], [-2.9, -2.0, 52.88], [-2.38, 0.01, 51.09], [-2.92, -2.01, 47.59], [-2.39, -0.01, 45.8], [-2.91, -2.01, 44.01], [-2.39, -0.0, 40.48], [-2.92, -2.01, 38.69], [-2.4, -0.0, 36.9], [-2.95, -2.01, 33.38], [-2.43, -0.0, 31.6], [-2.96, -2.0, 29.8], [-4.85, -2.76, 54.67], [-5.38, -4.76, 52.88], [-4.86, -2.75, 51.09], [-5.39, -4.78, 47.59], [-4.86, -2.77, 45.8], [-5.39, -4.78, 44.01], [-4.87, -2.77, 40.48], [-5.4, -4.78, 38.69], [-4.87, -2.77, 36.9], [-5.42, -4.77, 33.39], [-4.89, -2.76, 31.6], [-5.41, -4.77, 29.82], [-7.33, -5.52, 54.67], [-3.89, 1.32, 52.88], [-7.33, -5.52, 51.09], [-3.91, 1.31, 47.59], [-7.34, -5.54, 45.8], [-3.9, 1.31, 44.01], [-7.35, -5.54, 40.48], [-3.91, 1.31, 38.69], [-7.35, -5.54, 36.9], [-3.95, 1.32, 33.38], [-7.36, -5.52, 31.6], [-3.95, 1.32, 29.83], [-5.85, 0.56, 54.67], [-6.37, -1.44, 52.88], [-5.85, 0.57, 51.09], [-6.38, -1.46, 47.59], [-5.86, 0.55, 45.8], [-6.38, -1.46, 44.01], [-5.86, 0.55, 40.48], [-6.39, -1.46, 38.69], [-5.86, 0.55, 36.9], [-6.41, -1.45, 33.39], [-5.9, 0.55, 31.59], [-6.42, -1.46, 29.81], [-8.32, -2.2, 54.67], [-8.85, -4.21, 52.88], [-8.32, -2.2, 51.09], [-8.86, -4.23, 47.59], [-8.33, -2.22, 45.8], [-8.86, -4.23, 44.01], [-8.34, -2.22, 40.48], [-8.86, -4.22, 38.69], [-8.34, -2.22, 36.9], [-8.89, -4.22, 33.39], [-8.36, -2.21, 31.61], [-8.89, -4.21, 29.82], [-10.8, -4.97, 54.67], [-7.36, 1.88, 52.88], [-10.8, -4.97, 51.09], [-7.37, 1.86, 47.59], [-10.81, -4.98, 45.8], [-7.37, 1.86, 44.01], [-10.81, -4.98, 40.48], [-7.38, 1.86, 38.69], [-10.82, -4.98, 36.9], [-7.41, 1.87, 33.38], [-10.84, -4.97, 31.6], [-7.41, 1.88, 29.81], [-9.31, 1.12, 54.67], [-9.84, -0.89, 52.88], [-9.31, 1.12, 51.09], [-9.85, -0.91, 47.59], [-9.32, 1.1, 45.8], [-9.85, -0.91, 44.01], [-9.33, 1.1, 40.48], [-9.85, -0.9, 38.69], [-9.33, 1.1, 36.9], [-9.88, -0.89, 33.39], [-9.36, 1.11, 31.59], [-9.87, -0.91, 29.82]], "largest_force_eV_per_A": 0.026}, "notes_on_the_results": {"warnings": ["The comparison with measurements had no search of the whole zone, and took every spin–orbit shift from r²SCAN, so it doesn't test how the edges of SnS are found here."]}, "run_times": ["structure search with the learned potential PET-MAD and D3 (176 atoms): 173 s on 16 vCPUs (AMD EPYC).", "r²SCAN+rVV10 potentials and edges of a bulk crystal in our DFT code, 2 runs (6 to 8 atoms): 4 to 8 s each on 16 vCPUs (AMD EPYC, Intel Xeon).", "HSE06 band edges of a bulk crystal in our DFT code, 2 runs (6 to 8 atoms): 20 to 31 s each on 16 vCPUs (Intel Xeon).", "r²SCAN+rVV10 relaxation of a slab in our DFT code, 3 runs (80 to 176 atoms): 47 to 291 s each on 16 vCPUs (AMD EPYC).", "r²SCAN+rVV10 single point of a slab in our DFT code, 3 runs (80 to 176 atoms): 46 to 604 s each on 16 vCPUs (AMD EPYC).", "HSE06 band edges of SnS, at listed points and over the zone, in our DFT code (8 atoms): 13 s on 16 vCPUs (AMD EPYC).", "HSE06 band edges of MoTe₂, at listed points and over the zone, in our DFT code (6 atoms): 16 s on 16 vCPUs (AMD EPYC)."]}